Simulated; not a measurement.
{"material": "Pm-3m VIr₃(110) on Pnma CaTiO₃(100)", "family": "metals on semiconductors and insulators", "design": {"substrate": "CaTiO3", "film": "VIr3", "fit": 1}, "method": "One abrupt interface between two stoichiometric slabs in vacuum, at 0 K, with the film strained to the substrate. Indices are on the axes of each space group's standard setting. Each crystal was relaxed beforehand in r²SCAN+rVV10 in VASP. The learned potential PET-MAD ranked its faces and endings, and with D3 chose the arrangement, and but for magnetic metals and some other magnets set the film's thinning and inner displacements and each slab's far face, which DFT holds as they are. r²SCAN+rVV10 in our DFT code (PAW, 480 eV, dipole correction) relaxed up to 6 Å on each side of the interface, and the same atoms of each slab alone, for up to three pairs of endings. The values are those of the pair with the highest work of separation less the cost of its two cuts, which is the potential's less what the bare slabs gain in DFT. Band edges are those of the unstrained bulk crystals in HSE06, plus any spin–orbit shift from r²SCAN in VASP, lined up by the atoms' potentials in each slab's middle, and followed to the interface along any field there.", "check_against_measurements": {"summary": "The barriers were compared with published measurements on 249 pairs, whatever face was measured and with a pair's two barriers related by its measured gap, and were 0.45 eV off for electrons and 0.53 for holes (root mean square), with the largest misses on wide gaps. Their differences between two substrates under one metal beat predicting none, though for electrons only narrowly without the gaps of over 5 eV, but those between two metals on one substrate didn't: they were 0.44 eV off against 0.38, though 70% of those measured at 0.2 eV or more had the right sign. The works were compared with those of 62 pairs, mostly from liquid drops on ceramics or glass and then raised by 28% (the median by which the solid metals' calculated surface energies exceed their liquids' measured surface tensions), and were 0.76 J/m² too high on average, most of all on nitrides, SiC and diamond, and their differences were worse than predicting none (1.04 against 0.54 J/m²). The dipole is unchecked. Where two metals' barriers were calculated to differ by 0.65 eV or more, the measured difference was typically a third of that, so a ranking of metals is the calculation's, and may not hold in real contacts. The 25 electron barriers that were calculated at 0.6 eV or less, with 1.5 eV or more for holes, were 0.5 eV too low on average. About a fifth of the library was added after this comparison: most of its magnets, ordered alloys and semimetals, every crystal of over 24 atoms, and those with Pr, Nd or a noble gas. Eleven electron barriers with those metals, seven of them Cr's, were then 0.77 eV off, or 0.43 without Cr on BN, which was 2.2 eV too low. Three more were stopped unfinished.", "properties": {"electron barrier": {"bar": "missed, with an error in a change of substrate of 0.63 eV, against a bar of 0.40 and 1.31 for predicting no change", "least_change_taken_as_resolved": "0.65 eV"}, "hole barrier": {"bar": "missed, with an error in a change of substrate of 0.80 eV, against a bar of 0.40 and 1.71 for predicting no change", "least_change_taken_as_resolved": "0.8 eV"}}, "failed": {"a barrier's change between two metals on one substrate": "an error of 0.44 eV, against a bar of 0.40 and 0.38 for predicting no change", "work of separation": "an error in a change of 1.04 J/m², against a bar of 0.45 and 0.54 for predicting no change"}}, "known_limit": "Against measurements of liquid metals on crystals with a gap, this method's works of separation did worse than predicting no change. They are those of ideal, clean faces, and can be many times the measured ones, above all on diamond, SiC and nitrides.", "warnings": ["Nothing tests how far the two crystals would react in time, or whether this interface could be grown. Other faces, endings or oxygen contents can give very different values."], "substrate": {"formula": "CaTiO3", "space_group": "Pnma", "lattice_lengths_A": [5.444, 7.62, 5.363], "face": "(100)", "cells_in_the_ending": 1, "outer_planes_before_relaxing": "O₂, CaTi₂O at 1.1 Å, CaO at 1.3 Å, O₂ at 2.3 Å", "on_the_relaxed_bare_face": "each element's outermost atom lies at a depth of 0.0 Å for O, 0.8 Å for Ca and 1.0 Å for Ti", "hse06_gap_eV": 3.93, "r2scan_rvv10_gap_without_spin_orbit_coupling_eV": 2.82, "spin_orbit_coupling_included": false, "bare_ionisation_energy_eV": 7.64, "bare_electron_affinity_eV": 3.71}, "film": {"formula": "VIr3", "space_group": "Pm-3m", "lattice_lengths_A": [3.8, 3.8, 3.8], "face": "(110)", "cells_in_the_ending": 1, "outer_planes_before_relaxing": "VIr, Ir₂ at 1.3 Å, VIr at 2.7 Å", "on_the_relaxed_bare_face": "each element's outermost atom lies at a depth of 0.0 Å for Ir and 0.1 Å for V", "note": "The lattice lengths are the unstrained crystal's, and the bare levels the strained film's.", "bare_work_function_eV": 4.33}, "fit": "2 cells of VIr₃(110) on 1 of CaTiO₃(100), with [1-10] along [001], in 40.9 Å² and 110 atoms; the film is strained by +0.3% and −0.2% in the plane and +0.1% along its normal", "values": {"electron_barrier_eV": 0.5, "hole_barrier_eV": 3.43, "work_of_separation_J_per_m2": 2.4, "shortest_distance_across_A": 1.76, "interface_dipole_eV": 0.12}, "standard_errors": {}, "definitions": {"electron_barrier_eV": "The substrate's conduction edge less the Fermi level.", "hole_barrier_eV": "The Fermi level less the substrate's valence edge.", "work_of_separation_J_per_m2": "The energy to part the interface into two relaxed slabs, with the film still strained.", "shortest_distance_across_A": "The shortest distance between an atom of the substrate and one of the film.", "interface_dipole_eV": "How far joining raises the film's levels against the substrate's, from where a common vacuum level puts them."}, "search": ["the learned potential PET-MAD, with D3's dispersion, relaxed 32 placings of 2 pairs of endings, and has a work of separation of 2.59 J/m² for this one", "CaTiO₃ ends, before relaxing and in one cell of its face, in O₂, CaTi₂O at 1.1 Å, CaO at 1.3 Å, O₂ at 2.3 Å", "VIr₃ ends, before relaxing and in one cell of its face, in VIr, Ir₂ at 1.3 Å, VIr at 2.7 Å"], "other_endings": ["in the same DFT with VIr₃ ending in Ir₂, VIr at 1.3 Å, Ir₂ at 2.7 Å, which ranks 0.59 J/m² behind: electron barrier 0.49 eV, hole barrier 3.44 eV, dipole +0.52 eV and work of separation 1.80 J/m², with a bare work function of 4.72 eV for VIr₃ and Ir–O nearest across (its joined cell's furthest atom, of O, moved 0.30 Å; less sure, for charge in r²SCAN's own bands)"], "bonding": "shortest distance across 1.76 Å (V–O, the film's atom first); contacts within 1.17 times their covalent radii and 0.7 Å of both atoms' shortest: V–O 4.9 per nm² at 1.76 Å, Ir–Ti 4.9 per nm² at 2.75 Å, Ir–Ca 2.4 per nm² at 3.65 Å", "structure": {"cell_A": [[5.363, 0.0, 0.0], [0.0, 7.62, 0.0], [0.0, 0.0, 44.8]], "symbols": "O O Ca O Ti Ti O Ca O O O O Ca O Ti Ti O Ca O O O O Ca O Ti Ti O Ca O O O O Ca O Ti Ti O Ca O O O O Ca O Ti Ti O Ca O O O O Ca O Ti Ti O Ca O O O O Ca O Ti Ti O Ca O O Ir Ir V Ir Ir Ir V Ir Ir Ir V Ir Ir Ir V Ir Ir Ir V Ir Ir Ir V Ir Ir Ir V Ir Ir Ir V Ir Ir Ir V Ir Ir Ir V Ir", "substrate_atoms": 70, "positions_from_the_learned_potential_A": [[3.66, 3.72, 6.55], [3.66, 0.1, 6.55], [2.69, 5.72, 7.31], [0.37, 1.91, 7.21], [5.13, 0.08, 7.5], [5.13, 3.74, 7.5], [5.29, 5.72, 7.43], [2.59, 1.91, 7.63], [1.65, 4.03, 8.57], [1.65, 7.4, 8.57], [4.33, 3.55, 9.12], [4.33, 0.26, 9.12], [0.03, 5.72, 9.96], [2.29, 1.91, 10.1], [2.6, 7.62, 10.16], [2.6, 3.82, 10.16], [3.08, 5.72, 10.26], [5.28, 1.91, 10.49], [1.12, 4.12, 11.33], [1.12, 7.31, 11.33], [3.8, 3.51, 11.77], [3.8, 0.3, 11.77], [2.64, 5.72, 12.69], [0.41, 1.9, 12.82], [0.0, 0.0, 12.92], [0.0, 3.81, 12.92], [4.95, 5.72, 13.01], [2.73, 1.9, 13.14], [1.56, 4.11, 14.06], [1.56, 7.32, 14.06], [4.24, 3.51, 14.49], [4.24, 0.3, 14.49], [0.04, 5.72, 15.41], [2.27, 1.9, 15.54], [2.68, 0.0, 15.64], [2.68, 3.81, 15.64], [3.09, 5.72, 15.74], [5.32, 1.9, 15.86], [1.12, 4.11, 16.78], [1.12, 7.32, 16.78], [3.8, 3.51, 17.22], [3.8, 0.3, 17.22], [2.64, 5.72, 18.13], [0.41, 1.9, 18.26], [0.0, 0.0, 18.36], [0.0, 3.81, 18.36], [4.95, 5.72, 18.46], [2.73, 1.9, 18.58], [1.58, 4.1, 19.49], [1.58, 7.33, 19.49], [4.26, 3.52, 19.95], [4.26, 0.29, 19.95], [0.02, 5.72, 20.85], [2.32, 1.9, 21.02], [2.66, 7.61, 21.06], [2.66, 3.83, 21.06], [3.09, 5.71, 21.17], [5.33, 1.91, 21.28], [1.11, 4.09, 22.16], [1.11, 7.33, 22.16], [3.8, 3.57, 22.7], [3.8, 0.24, 22.7], [2.72, 5.72, 23.54], [0.29, 1.9, 23.64], [5.36, 0.0, 23.78], [5.34, 3.85, 23.8], [5.03, 5.71, 23.85], [2.68, 1.91, 23.9], [1.78, 3.93, 24.66], [1.79, 7.49, 24.66], [0.41, 5.71, 38.25], [3.0, 5.71, 38.25], [1.7, 3.81, 37.13], [4.38, 3.81, 36.98], [3.05, 5.71, 35.65], [0.36, 5.71, 35.65], [4.38, 3.81, 34.36], [1.7, 3.81, 34.31], [0.36, 5.71, 32.98], [3.04, 5.71, 32.99], [1.7, 3.81, 31.64], [4.38, 3.81, 31.64], [3.05, 5.71, 30.28], [0.36, 5.71, 30.29], [4.38, 3.8, 29.03], [1.7, 3.81, 29.0], [0.33, 5.71, 27.58], [3.04, 5.71, 27.53], [1.64, 3.84, 26.41], [4.39, 3.81, 26.33], [0.41, 1.9, 38.25], [3.0, 1.9, 38.25], [1.7, 7.62, 37.13], [4.38, 7.62, 36.98], [3.05, 1.9, 35.65], [0.36, 1.9, 35.65], [4.38, 7.62, 34.36], [1.7, 7.62, 34.31], [0.36, 1.9, 32.98], [3.04, 1.9, 32.99], [1.7, 7.62, 31.64], [4.38, 7.62, 31.64], [3.05, 1.9, 30.27], [0.36, 1.9, 30.28], [4.38, 0.01, 29.03], [1.7, 0.0, 29.0], [0.34, 1.9, 27.55], [3.02, 1.9, 27.47], [1.63, 7.58, 26.41], [4.39, 7.61, 26.34]], "relaxed_positions_A": [[3.66, 3.72, 6.55], [3.66, 0.1, 6.55], [2.69, 5.72, 7.31], [0.37, 1.91, 7.21], [5.13, 0.08, 7.5], [5.13, 3.74, 7.5], [5.29, 5.72, 7.43], [2.59, 1.91, 7.63], [1.65, 4.03, 8.57], [1.65, 7.4, 8.57], [4.33, 3.55, 9.12], [4.33, 0.26, 9.12], [0.03, 5.72, 9.96], [2.29, 1.91, 10.1], [2.6, 7.62, 10.16], [2.6, 3.82, 10.16], [3.08, 5.72, 10.26], [5.28, 1.91, 10.49], [1.12, 4.12, 11.33], [1.12, 7.31, 11.33], [3.8, 3.51, 11.77], [3.8, 0.3, 11.77], [2.64, 5.72, 12.69], [0.41, 1.9, 12.82], [0.0, 0.0, 12.92], [0.0, 3.81, 12.92], [4.95, 5.72, 13.01], [2.73, 1.9, 13.14], [1.56, 4.11, 14.06], [1.56, 7.32, 14.06], [4.24, 3.51, 14.49], [4.24, 0.3, 14.49], [0.04, 5.72, 15.41], [2.27, 1.9, 15.54], [2.68, 0.0, 15.64], [2.68, 3.81, 15.64], [3.09, 5.72, 15.74], [5.32, 1.9, 15.86], [1.12, 4.11, 16.78], [1.12, 7.32, 16.78], [3.8, 3.51, 17.22], [3.8, 0.3, 17.22], [2.64, 5.72, 18.13], [0.41, 1.9, 18.26], [0.0, 0.0, 18.36], [0.0, 3.81, 18.36], [4.95, 5.72, 18.46], [2.73, 1.9, 18.58], [1.57, 4.1, 19.48], [1.57, 7.33, 19.48], [4.25, 3.51, 19.94], [4.25, 0.31, 19.94], [0.03, 5.71, 20.85], [2.29, 1.9, 21.01], [2.67, 7.61, 21.06], [2.67, 3.82, 21.07], [3.08, 5.72, 21.14], [5.32, 1.91, 21.3], [1.11, 4.09, 22.17], [1.11, 7.34, 22.17], [3.78, 3.56, 22.69], [3.78, 0.25, 22.69], [2.69, 5.71, 23.51], [0.26, 1.9, 23.67], [5.36, -0.03, 23.79], [5.36, 3.84, 23.79], [4.99, 5.71, 23.82], [2.64, 1.91, 23.87], [1.78, 3.94, 24.65], [1.78, 7.49, 24.65], [0.43, 5.71, 38.25], [3.02, 5.71, 38.26], [1.72, 3.81, 37.13], [4.4, 3.81, 36.99], [3.07, 5.71, 35.66], [0.38, 5.71, 35.66], [4.4, 3.81, 34.37], [1.72, 3.81, 34.31], [0.38, 5.71, 32.99], [3.06, 5.71, 32.99], [1.72, 3.81, 31.65], [4.4, 3.81, 31.65], [3.06, 5.71, 30.3], [0.37, 5.71, 30.3], [4.4, 3.8, 29.04], [1.72, 3.8, 29.01], [0.37, 5.71, 27.58], [3.05, 5.71, 27.56], [1.67, 3.86, 26.4], [4.41, 3.81, 26.37], [0.43, 1.9, 38.25], [3.02, 1.9, 38.26], [1.72, 7.62, 37.13], [4.4, 7.62, 36.99], [3.07, 1.9, 35.66], [0.38, 1.9, 35.66], [4.4, 7.62, 34.37], [1.72, 7.62, 34.31], [0.38, 1.9, 32.99], [3.06, 1.9, 32.99], [1.72, 7.62, 31.65], [4.4, 7.62, 31.65], [3.06, 1.9, 30.29], [0.37, 1.9, 30.3], [4.4, 0.01, 29.04], [1.72, 0.0, 29.01], [0.36, 1.9, 27.56], [3.03, 1.9, 27.5], [1.67, 7.57, 26.4], [4.41, 7.61, 26.37]], "largest_force_eV_per_A": 0.049}, "run_times": ["structure search with the learned potential PET-MAD and D3 (110 atoms): 245 s on 16 vCPUs (AMD EPYC).", "r²SCAN+rVV10 potentials and edges of a bulk crystal in our DFT code (20 atoms): 10 s on 16 vCPUs (AMD EPYC).", "HSE06 band edges of a bulk crystal in our DFT code (20 atoms): 12 s on 60 vCPUs (AMD EPYC).", "r²SCAN+rVV10 relaxation of a slab in our DFT code, 5 runs (40 to 110 atoms): 33 to 635 s each on 16 vCPUs (Intel Xeon).", "r²SCAN+rVV10 single point of a slab in our DFT code, 5 runs (40 to 110 atoms): 47 to 203 s each on 16 vCPUs (Intel Xeon)."]}